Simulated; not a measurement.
{"material": "amorphous Si₈₈Sr₁₂ oxide", "family": "silicate, aluminate and oxynitride glasses", "design": {"Al": 0, "Mg": 0, "Sr": 12, "La": 0, "Y": 0, "Sc": 0, "Ta": 0, "Ti": 0, "nitrogen": 0}, "nominal_atomic_percent": {"Si": 30.56, "Sr": 4.17, "O": 65.28}, "method": "One small cell of this glass, which a learned potential quenched from the melt. r²SCAN in the DFT code relaxed the atoms without spin, in a cell whose volume the potential had set, and HSE06 was run on the result. A gap lies between a cell's highest filled and lowest empty levels at Γ, so tail and defect states count. The formation energy is from the elements' crystals and O₂ and N₂ molecules, with no correction. The quench is many orders of magnitude faster than any real melt's, and the glass has no hydrogen or pores, so a deposited film may be denser or lighter. This composition may crystallise or unmix when it is really melted.", "check_against_measurements": "None of these values has been checked against measurements.", "atoms_in_the_cell": {"O": 53, "Si": 25, "Sr": 3}, "shows_crystalline_order": false, "formation_energy_ev_per_atom": -2.969, "r2scan_gap_ev": 4.677, "hse06_gap_ev": 5.736, "relaxation": {"converged": true, "steps": 9, "energy_change_ev": -0.087, "largest_force_left_ev_per_angstrom": 0.037}, "structure_from_the_learned_potential": {"cubic_cell_side_angstrom": 10.713, "positions_angstrom": {"O": [[1.639, 4.267, 6.762], [8.164, 1.78, 7.233], [8.105, 5.523, 0.549], [7.837, 2.588, 4.718], [6.869, 0.405, 9.012], [2.667, 9.122, 0.028], [1.154, 3.385, 4.332], [2.867, 4.954, 8.926], [7.893, 3.498, 2.24], [10.598, 2.53, 0.989], [10.139, 4.916, 1.969], [4.898, 8.015, 9.866], [3.19, 1.862, 3.598], [0.68, 0.908, 3.439], [0.595, 0.721, 9.864], [9.986, 3.261, 6.114], [9.575, 0.729, 5.348], [8.055, 7.254, 5.54], [5.409, 2.63, 9.322], [5.096, 0.737, 5.086], [6.042, 5.608, 4.989], [10.152, 4.555, 10.028], [7.709, 3.955, 9.227], [4.572, 3.378, 5.24], [1.796, 1.2, 5.754], [9.559, 0.057, 0.988], [1.209, 10.128, 7.639], [9.492, 9.698, 3.371], [0.726, 9.571, 5.144], [5.729, 2.369, 3.137], [3.955, 5.587, 6.59], [1.714, 4.358, 0.598], [8.082, 5.995, 3.196], [3.298, 9.79, 6.04], [8.938, 1.748, 9.808], [4.61, 0.075, 10.155], [1.5, 6.748, 10.281], [4.92, 9.18, 1.519], [9.38, 10.364, 8.322], [6.112, 6.914, 1.138], [7.799, 0.878, 2.689], [8.572, 6.407, 8.738], [6.253, 7.824, 3.558], [6.054, 4.273, 7.255], [5.834, 9.342, 6.675], [4.582, 0.794, 7.626], [0.264, 8.822, 9.69], [5.67, 5.475, 9.515], [1.776, 6.897, 7.388], [0.001, 5.682, 5.232], [7.567, 9.122, 1.675], [3.792, 5.911, 0.511], [0.712, 8.206, 1.622]], "Si": [[8.48, 4.965, 1.999], [10.46, 10.611, 4.309], [8.333, 0.897, 8.569], [7.33, 2.326, 3.198], [0.499, 4.218, 5.596], [2.505, 5.508, 7.4], [8.657, 5.178, 9.749], [1.723, 1.883, 4.256], [5.137, 6.547, 10.624], [10.114, 1.288, 0.107], [1.276, 8.246, 0.16], [6.201, 8.29, 2.011], [4.252, 9.317, 0.019], [7.122, 6.69, 4.38], [0.211, 10.203, 8.886], [0.135, 4.098, 0.713], [5.353, 0.996, 9.026], [8.562, 10.298, 2.14], [4.782, 10.457, 6.361], [1.81, 10.331, 6.173], [4.647, 2.058, 4.293], [5.136, 4.677, 5.975], [2.454, 5.477, 10.398], [6.154, 4.016, 8.861], [8.898, 2.12, 5.849]], "Sr": [[6.5, 7.344, 7.553], [10.207, 7.24, 7.169], [10.42, 7.219, 3.437]]}}, "structure_relaxed_by_dft": {"cubic_cell_side_angstrom": 10.713, "positions_angstrom": {"O": [[1.671, 4.292, 6.72], [8.157, 1.779, 7.234], [8.087, 5.475, 0.545], [7.837, 2.626, 4.748], [6.878, 0.354, 8.976], [2.678, 9.093, 0.06], [1.118, 3.378, 4.316], [2.864, 4.995, 8.91], [7.918, 3.461, 2.253], [10.571, 2.543, 0.986], [10.14, 4.92, 1.946], [4.897, 7.985, 9.871], [3.187, 1.895, 3.56], [0.701, 0.894, 3.422], [0.58, 0.713, 9.916], [9.99, 3.305, 6.161], [9.603, 0.786, 5.338], [8.047, 7.236, 5.54], [5.442, 2.593, 9.339], [5.078, 0.761, 5.071], [6.059, 5.572, 5.012], [10.137, 4.576, 10.004], [7.707, 3.95, 9.203], [4.516, 3.386, 5.254], [1.814, 1.212, 5.716], [9.52, 0.068, 1.018], [1.262, 10.22, 7.665], [9.509, 9.701, 3.411], [0.723, 9.595, 5.186], [5.725, 2.413, 3.153], [3.967, 5.637, 6.594], [1.711, 4.34, 0.57], [8.09, 5.964, 3.202], [3.313, 9.79, 6.048], [8.92, 1.722, 9.812], [4.629, 0.034, 10.131], [1.489, 6.739, 10.323], [4.946, 9.162, 1.519], [9.415, 10.381, 8.306], [6.114, 6.898, 1.135], [7.777, 0.857, 2.766], [8.547, 6.421, 8.741], [6.238, 7.776, 3.566], [6.01, 4.232, 7.267], [5.873, 9.367, 6.608], [4.608, 0.788, 7.613], [0.292, 8.816, 9.645], [5.674, 5.449, 9.527], [1.748, 6.909, 7.362], [0.001, 5.683, 5.204], [7.582, 9.093, 1.737], [3.784, 5.898, 0.518], [0.634, 8.267, 1.581]], "Si": [[8.481, 4.943, 2.002], [10.485, 10.628, 4.323], [8.337, 0.884, 8.56], [7.326, 2.329, 3.239], [0.509, 4.233, 5.587], [2.5, 5.54, 7.384], [8.632, 5.185, 9.734], [1.723, 1.895, 4.227], [5.135, 6.519, 10.628], [10.086, 1.287, 0.124], [1.263, 8.251, 0.15], [6.204, 8.257, 2.025], [4.262, 9.292, 0.027], [7.126, 6.656, 4.39], [0.237, 10.225, 8.89], [0.128, 4.108, 0.678], [5.368, 0.968, 9.015], [8.559, 10.287, 2.197], [4.797, 10.466, 6.338], [1.837, 10.363, 6.181], [4.623, 2.086, 4.289], [5.111, 4.674, 5.988], [2.454, 5.478, 10.389], [6.145, 3.99, 8.862], [8.916, 2.157, 5.865]], "Sr": [[6.457, 7.375, 7.545], [10.187, 7.215, 7.137], [10.478, 7.202, 3.404]]}}, "run_times": ["a learned potential's quench at 7 K/ps in LAMMPS, 4 melts to a run, 4 runs (400 to 401 atoms): 3,763 to 4,285 s each on 4 vCPUs (AMD EPYC).", "a learned potential's quench of 6 small cells in LAMMPS (81 atoms): 284 s on 4 vCPUs (AMD EPYC).", "r²SCAN relaxation, 6 runs (80 to 81 atoms): 32 to 83 s each on 16 vCPUs (AMD EPYC, Intel Xeon).", "r²SCAN single point, 6 runs (80 to 81 atoms): 6 to 15 s each on 16 vCPUs (AMD EPYC, Intel Xeon).", "HSE06 single point, 6 runs (80 to 81 atoms): 13 to 32 s each on 16 vCPUs (AMD EPYC, Intel Xeon)."]}